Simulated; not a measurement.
{"formula": "Y6SeO12", "space_group": "R-3", "property": "band gap", "method": {"name": "HSE06, without phonons or spin–orbit coupling, but for the values that name the coupling", "program": "dft", "known_error": "In our tests on 150 semiconductors to which it gave 1 to 4 eV, HSE06 missed the measured gap by 0.3 eV on average, and was up to about 1 eV too narrow in ionic ones."}, "notes": ["HSE06's band edges were sought on its k-mesh, at points where the ground state's bands lie at or near their edges, and where its own levels pointed to a narrower gap. So a place that symmetry doesn't fix is usually taken from those bands, and is only rough.", "Coordinates of k are in the reciprocal axes of the conventional cell."], "structure": {"cell": {"a": 9.664, "c": 9.29}, "sites": [["Y", "18f", 0.045, 0.2554, 0.6456], ["Se", "3a", 0, 0, 0], ["O", "18f", 0.0337, 0.2266, 0.4033], ["O", "18f", 0.0436, 0.1772, 0.8925]], "relaxed_in": "r²SCAN", "starting_structure": "a guess, made by putting other elements into another crystal's structure, and relaxing or resizing it with learned potentials"}, "values": {"band_gap_eV": 3.92, "gap_type": "indirect", "valence_top_at": "near k = (0.43, −0.41, 0.25)", "conduction_bottom_at": "Γ", "least_direct_gap_eV": 4.06, "least_direct_gap_at": "Γ", "band_gap_with_spin_orbit_eV": 3.92}, "ground_state": {"method": "r²SCAN", "program": "dft", "energy_above_hull_meV_per_atom": 8, "band_gap_eV": 2.76, "magnetic_order": "none"}, "notes_on_the_results": {"notes": ["Spin–orbit coupling doesn't change the gap in r²SCAN on this structure, and so is taken not to change HSE06's."]}, "run_times": {"this_property": ["HSE06 single point with band energies (19 atoms, 54 k-points, bands at 3 k-points): 26 s on 16 vCPUs (AMD EPYC).", "r²SCAN+SOC single point with band energies (19 atoms, 54 k-points, with a search for the band edges over many further k-points): 14 s on 16 vCPUs (AMD EPYC).", "Together these used 11 vCPU-minutes.", "Of these, the runs added for a study of the band edges with spin–orbit coupling (methods run: r²SCAN+SOC) used 3.7 vCPU-minutes.", "A calculation may also rest on runs that weren't added for it."]}}